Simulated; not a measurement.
{"formula": "Hf6RuSi2", "space_group": "P-62m", "property": "Bader charges", "method": {"name": "r²SCAN, with Bader's analysis of the density", "program": "our DFT code", "known_error": "In our tests on over 100 crystals, our DFT code's and VASP's mean charges of an element differed by 0.01 e in the median, and by about 0.3 e at most, in perchlorates, where our DFT code's match a calculation with all the electrons."}, "notes": ["A Bader charge is not an oxidation state: in a salt it's usually smaller, and in an alloy it also counts how the atoms share the space.", "Our own script averages the atoms' charges, and gives any maximum of the density on a bond between two like atoms of a non-metal or metalloid to those atoms.", "Electrons between the atoms, as in an electride, count as an atom's unless the density has a maximum there.", "The values leave out spin–orbit coupling."], "structure": {"cell": {"a": 7.561, "c": 3.449}, "sites": [["Hf", "3f", 0.4082, 0, 0], ["Hf", "3g", 0.7397, 0, 0.5], ["Ru", "1a", 0, 0, 0], ["Si", "2d", "1/3", "2/3", 0.5]], "relaxed_in": "r²SCAN", "starting_structure": "a guess, made by putting other elements into a structure that a learned potential had relaxed, and scaling its cell"}, "values": {"mean_charges_e": {"Hf": 1.05, "Ru": -2.4, "Si": -1.94}, "mean_basin_volumes_Å3": {"Hf": 16.5, "Ru": 24.2, "Si": 23.9}}, "ground_state": {"method": "r²SCAN", "program": "our DFT code", "energy_above_hull_meV_per_atom": 161, "magnetic_order": "none"}, "run_times": {"this_property": ["Our DFT code, r²SCAN single point with Bader charges (9 atoms, 686 k-points): 48 s on 4 vCPUs (AMD EPYC)."]}}